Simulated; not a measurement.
{"formula": "Ba4Cr2NbS9", "space_group": "P321", "property": "orbital make-up of the electronic states", "method": {"name": "r²SCAN, with Löwdin's projections of the states", "program": "our DFT code", "known_error": "In our tests on 61 crystals, our DFT code and VASP agreed within 0.05 eV on a centre and 1 point on a share nine times in ten, but another choice of orbitals often changes a share by 10 to 60% of itself, and typically moves a centre by 0.1 eV, or by 0.3 for an early metal's d and 0.7 for a metal's p."}, "notes": ["Our DFT code projects the states on free atoms' orbitals, made orthogonal by Löwdin's method, and our own script averages over energy, so counts and shares are approximate.", "A shell's centre is the mean energy of the middle 80% of its filled states, over all its element's atoms, and its marks are the means around their 10% and 90% points. Its count includes its share of the bonds, so a formally empty shell has one too.", "Energies are from the valence-band top, and states are counted down to −17 eV. A shell may have gaps between its marks, so its centre is a mean and needn't be a level. Weight in a distant band can pull a mark far out, and the centre too.", "The shares of the highest filled and the lowest empty state are means over any states that are degenerate with them. Those within 0.3 eV can differ, since a flatter band nearby can outweigh that state.", "The rest of the states lies in shells that aren't named, such as most elements' outer s, or in no orbital, as between the atoms. Most metals' empty p shells aren't projected on, so their neighbours' counts and shares take in part of that weight.", "The empty d shell of Ba is projected on for the shares, and not for the counts.", "The d shell of Ba is wide enough to take in part of the neighbours' states, so its weight in the filled states can be too high.", "These states are calculated without spin–orbit coupling, which would split Ba 5p.", "The remaining notes are on the crystal's structure and ground state.", "r²SCAN can choose the wrong magnetic order, or give one to a crystal that really has none."], "caution": "The crystal's structure or ground state is in some doubt; see the notes after the results.", "values": {"filled_shells": {"Ba 5p": {"electrons_per_atom": 6.0, "centre_eV": -13.5, "lower_mark_eV": -14.4, "upper_mark_eV": -12.4}, "Cr 3d": {"electrons_per_atom": 4.7, "centre_eV": -2.96, "lower_mark_eV": -6.0, "upper_mark_eV": -1.4}, "Nb 4d": {"electrons_per_atom": 3.9, "centre_eV": null, "lower_mark_eV": null, "upper_mark_eV": -0.7}, "S 3p": {"electrons_per_atom": 5.0, "centre_eV": -3.39, "lower_mark_eV": -5.0, "upper_mark_eV": -1.7}}, "shares_within_0.3_eV_of_the_valence_band_top_percent": {"Nb 4d": 53, "S 3p": 29, "Cr 3d": 10, "Ba 5d": 3, "the rest": 5}, "shares_within_0.3_eV_of_the_conduction_band_bottom_percent": {"Nb 4d": 55, "S 3p": 22, "Ba 5d": 12, "Cr 3d": 4, "the rest": 6}, "shares_of_the_highest_filled_state_percent": {"Nb 4d": 54, "S 3p": 32, "Cr 3d": 9, "Ba 5d": 1, "the rest": 4}, "shares_of_the_lowest_empty_state_percent": {"Nb 4d": 57, "S 3p": 17, "Ba 5d": 15, "Cr 3d": 3, "the rest": 8}, "other_spins_edge_below_the_valence_band_top_eV": 0.08, "other_spins_edge_above_the_conduction_band_bottom_eV": 0.02, "top_and_bottom_have_opposite_spins": false}, "structure": {"cell": {"a": 11.971, "c": 9.377}, "sites": [["Ba", "3e", 0.3782, 0, 0], ["Ba", "3f", 0.3168, 0, 0.5], ["Ba", "6g", 0.0444, 0.7072, 0.2433], ["Cr", "2c", 0, 0, 0.3336], ["Cr", "2d", "1/3", "2/3", 0.101], ["Cr", "2d", "1/3", "2/3", 0.4356], ["Nb", "1a", 0, 0, 0], ["Nb", "2d", "1/3", "2/3", 0.7554], ["S", "3f", 0.8444, 0, 0.5], ["S", "6g", 0.014, 0.1648, 0.8234], ["S", "6g", 0.1643, 0.5196, 0.2671], ["S", "6g", 0.188, 0.6889, 0.5878], ["S", "6g", 0.1872, 0.6877, 0.9416]], "relaxed_in": "r²SCAN", "starting_structure": "a guess, made by putting other elements into another crystal's structure, and relaxing or resizing it with learned potentials"}, "ground_state": {"method": "r²SCAN", "program": "our DFT code", "energy_above_hull_meV_per_atom": 0, "magnetic_order": "ferrimagnetic", "kind_of_order_is_decided_in_this_method": false}, "notes_on_the_results": {"notes": ["Part of Nb 4d lies far down, among the s bands, which pull its lower mark down to −9.6 eV, and can pull its centre too, which comes out at −3.84 eV, so neither is given as a value.", "The highest energy at which Ba 5p holds most of the states is −13.15 eV, with no empty range between that and the next filled states.", "The remaining notes are on the crystal's structure and ground state.", "The magnetic order is undecided, since the lowest states are too close to rank with confidence.", "Without a U, the gap in r²SCAN of a compound with moments on an open d shell can be several times too narrow."]}, "run_times": {"this_property": ["Our DFT code, r²SCAN single point with density of states, 2 runs (48 atoms, 3×3×3 k-mesh, 6×6×6 k-mesh for the density of states, spin-polarised): 12 to 13 min each on 16 vCPUs (AMD EPYC).", "Of these, the runs added for the analysis of the shells (methods run: r²SCAN) used 3.6 vCPU-hours.", "Of these, the runs added for the analysis of the band edges (methods run: r²SCAN) used 3.1 vCPU-hours.", "A calculation may also rest on runs that weren't added for it."]}}